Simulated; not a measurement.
{"material": "P-62m CaAgP(0001) on P-3m1 TiS₂(0001)", "family": "junctions of semiconductors and insulators", "design": {"substrate": "TiS2", "film": "CaAgP", "fit": 1}, "method": "One abrupt interface between two stoichiometric slabs in vacuum, at 0 K, with the film strained to the substrate. Indices are on the axes of each space group's standard setting. Each crystal was relaxed beforehand in r²SCAN+rVV10 in VASP. The learned potential PET-MAD ranked its faces and endings, and with D3 chose the arrangement, and but for magnetic metals and some other magnets set the film's thinning and inner displacements and each slab's far face, which DFT holds as they are. r²SCAN+rVV10 in our DFT code (PAW, 480 eV, dipole correction) relaxed up to 6 Å on each side of the interface, and the same atoms of each slab alone, for up to three pairs of endings. The values are those of the pair with the highest work of separation less the cost of its two cuts, which is the potential's less what the bare slabs gain in DFT. Band edges are those of the unstrained bulk crystals in HSE06, plus any spin–orbit shift from r²SCAN in VASP, lined up by the atoms' potentials in each slab's middle, and followed to the interface along any field there.", "check_against_measurements": {"summary": "The valence offsets were compared with published measurements on 103 pairs, whatever face was measured, and the conduction offsets on 40, many of them derived from measured gaps. They were 0.91 and 0.93 eV off (root mean square). Half of the valence offsets were within 0.38 eV, but 19 missed by over 1 eV, and the worst by 3.9 eV. Sorted afterwards, those with a face that is said to be made neutral by a partly filled plane, or with a warning of a field, did no better than predicting no change, and those with a gap of over 6 eV were about 1.2 eV off. The work and the dipole are unchecked. About a fifth of the library was added after this comparison: most of its magnets, ordered alloys and semimetals, every crystal of over 24 atoms, and those with Pr, Nd or a noble gas.", "properties": {"valence offset": {"bar": "missed, with a mean error in a change of 0.92 eV, against a bar of 0.35 and 1.76 for predicting no change", "least_change_taken_as_resolved": "0.95 eV"}, "conduction offset": {"bar": "missed, with a mean error in a change of 0.70 eV, against a bar of 0.35 and 1.42 for predicting no change", "least_change_taken_as_resolved": "0.95 eV"}}}, "warnings": ["Nothing tests how far the two crystals would react in time, or whether this interface could be grown. Other faces, endings or oxygen contents can give very different values."], "caution": "Some of these results are doubtful; see the notes after them.", "substrate": {"formula": "TiS2", "space_group": "P-3m1", "lattice_lengths_A": [3.412, 3.412, 5.724], "face": "(0001)", "cells_in_the_ending": 1, "outer_planes_before_relaxing": "S, Ti at 1.4 Å, S at 2.8 Å", "on_the_relaxed_bare_face": "each element's outermost atom lies at a depth of 0.0 Å for S and 1.4 Å for Ti", "hse06_gap_eV": 0.61, "r2scan_rvv10_gap_without_spin_orbit_coupling_eV": 0.12, "spin_orbit_coupling_included": false, "bare_ionisation_energy_eV": 6.28, "bare_electron_affinity_eV": 5.67}, "film": {"formula": "CaAgP", "space_group": "P-62m", "lattice_lengths_A": [7.004, 7.004, 4.173], "face": "(0001)", "cells_in_the_ending": 2, "outer_planes_before_relaxing": "Ca₃P, Ag₆P₄ at 2.1 Å", "on_the_relaxed_bare_face": "each element's outermost atom lies at a depth of 0.0 Å for P, 0.3 Å for Ca and 2.2 Å for Ag", "note": "The lattice lengths are the unstrained crystal's, and the bare levels the strained film's.", "hse06_gap_eV": 0.14, "r2scan_rvv10_gap_without_spin_orbit_coupling_eV": 0.08, "spin_orbit_coupling_included": true, "bare_ionisation_energy_eV": 2.17, "bare_electron_affinity_eV": 2.03}, "fit": "2 cells of CaAgP(0001) on 8 of TiS₂(0001), with [11-20] along [11-20], in 80.7 Å² and 204 atoms; the film is strained by −2.6% and −2.6% in the plane and +2.0% along its normal", "values": {"valence_offset_eV": 0.55, "conduction_offset_eV": 0.07, "work_of_separation_J_per_m2": 1.1, "shortest_distance_across_A": 2.72, "interface_dipole_eV": -3.57, "alignment": "between types I and II, as the two conduction edges are nearly level"}, "standard_errors": {"valence_offset_eV": 0.2, "conduction_offset_eV": 0.2, "interface_dipole_eV": 0.2}, "definitions": {"valence_offset_eV": "The film's valence edge less the substrate's.", "conduction_offset_eV": "The film's conduction edge less the substrate's.", "work_of_separation_J_per_m2": "The energy to part the interface into two relaxed slabs, with the film still strained.", "shortest_distance_across_A": "The shortest distance between an atom of the substrate and one of the film.", "interface_dipole_eV": "How far joining raises the film's levels against the substrate's, from where a common vacuum level puts them.", "standard_errors": "Rough allowances for tied endings, a field in a slab, charge in r²SCAN's bands or a semimetal's gap on the k-mesh. They aren't statistical, and leave out the method's own error."}, "search": ["the learned potential PET-MAD, with D3's dispersion, relaxed 32 placings, and has a work of separation of 1.32 J/m² for this one", "TiS₂ ends, before relaxing and in one cell of its face, in S, Ti at 1.4 Å, S at 2.8 Å", "CaAgP(0001) is made neutral by a partly filled outer plane, and ends, before relaxing and in 2 cells of its face, in Ca₃P, Ag₆P₄ at 2.1 Å"], "other_endings": [], "bonding": "shortest distance across 2.72 Å (Ca–S, the film's atom first); contacts within 1.17 times their covalent radii and 0.7 Å of both atoms' shortest: Ca–S 9.9 per nm² at 2.72–2.97 Å", "structure": {"cell_A": [[6.824, 0.0, 0.0], [0.0, 11.82, 0.0], [0.0, 0.0, 61.44]], "symbols": "S Ti S S Ti S S Ti S S Ti S S Ti S S Ti S S Ti S S Ti S S Ti S S Ti S S Ti S S Ti S S Ti S S Ti S S Ti S S Ti S S Ti S S Ti S S Ti S S Ti S S Ti S S Ti S S Ti S S Ti S S Ti S S Ti S S Ti S S Ti S S Ti S S Ti S S Ti S S Ti S Ca Ca P Ca Ag Ag Ag P P Ag Ag Ag P P Ca Ca Ca P Ca Ca Ca P Ag Ag Ag P P Ag Ag Ag P P Ca Ca Ca P Ca Ca Ca P Ag Ag Ag P P Ag Ag Ag P P Ca Ca Ca P Ca Ca Ca P Ag Ag Ag P P Ag Ag Ag P P Ca Ca Ca P Ca Ca Ca P Ag Ag Ag P P Ag Ag Ag P P Ca Ca Ca P Ca Ca Ca P Ag Ag Ag P P Ag Ag Ag P P Ca Ca Ca P", "substrate_atoms": 96, "positions_from_the_learned_potential_A": [[1.7, 0.98, 6.85], [6.82, 11.81, 8.26], [6.82, 1.97, 9.67], [1.71, 0.98, 12.58], [0.0, 0.0, 13.98], [-0.0, 1.97, 15.39], [1.71, 0.98, 18.3], [0.0, 0.0, 19.71], [-0.0, 1.97, 21.11], [1.71, 1.0, 23.96], [0.03, 11.81, 25.31], [6.8, 1.93, 26.76], [5.12, 0.98, 6.85], [3.41, 11.81, 8.26], [3.41, 1.97, 9.67], [5.12, 0.98, 12.58], [3.41, -0.0, 13.98], [3.41, 1.97, 15.39], [5.12, 0.98, 18.3], [3.41, -0.0, 19.71], [3.41, 1.97, 21.11], [5.12, 0.99, 23.97], [3.4, 0.02, 25.34], [3.38, 2.02, 26.75], [3.41, 3.93, 6.85], [1.7, 2.94, 8.26], [1.7, 4.92, 9.67], [3.41, 3.94, 12.58], [1.71, 2.96, 13.98], [1.71, 4.93, 15.39], [3.41, 3.94, 18.3], [1.71, 2.96, 19.71], [1.71, 4.93, 21.11], [3.4, 4.02, 24.02], [1.68, 3.0, 25.35], [1.72, 4.9, 26.92], [1.7, 6.89, 6.85], [6.82, 5.9, 8.26], [6.82, 7.88, 9.67], [1.71, 6.9, 12.58], [-0.0, 5.91, 13.98], [-0.0, 7.88, 15.39], [1.71, 6.9, 18.3], [-0.0, 5.91, 19.71], [-0.0, 7.88, 21.11], [1.72, 6.89, 24.1], [0.01, 5.92, 25.51], [0.01, 7.9, 26.96], [6.82, 3.93, 6.85], [5.11, 2.94, 8.26], [5.12, 4.92, 9.67], [-0.0, 3.94, 12.58], [5.12, 2.96, 13.98], [5.12, 4.93, 15.39], [-0.0, 3.94, 18.3], [5.12, 2.96, 19.71], [5.12, 4.93, 21.11], [6.82, 4.02, 24.0], [5.11, 2.99, 25.32], [5.14, 4.89, 26.94], [5.12, 6.89, 6.85], [3.41, 5.9, 8.26], [3.41, 7.88, 9.67], [5.12, 6.9, 12.58], [3.41, 5.91, 13.98], [3.41, 7.88, 15.39], [5.12, 6.9, 18.3], [3.41, 5.91, 19.71], [3.41, 7.88, 21.11], [5.12, 6.89, 24.11], [3.43, 5.95, 25.53], [3.41, 7.9, 26.95], [3.41, 9.84, 6.85], [1.7, 8.85, 8.26], [1.7, 10.83, 9.67], [3.41, 9.85, 12.58], [1.71, 8.87, 13.98], [1.71, 10.84, 15.39], [3.41, 9.85, 18.3], [1.71, 8.87, 19.71], [1.71, 10.84, 21.11], [3.44, 9.82, 24.05], [1.74, 8.85, 25.44], [1.75, 10.9, 26.8], [6.82, 9.84, 6.85], [5.11, 8.85, 8.26], [5.12, 10.83, 9.67], [-0.0, 9.85, 12.58], [5.12, 8.87, 13.98], [5.12, 10.84, 15.39], [-0.0, 9.85, 18.3], [5.12, 8.87, 19.71], [5.12, 10.84, 21.11], [6.82, 9.8, 24.05], [5.11, 8.83, 25.49], [5.13, 10.88, 26.87], [0.69, 6.77, 54.24], [3.58, 4.22, 54.23], [4.69, 6.77, 54.59], [3.58, 9.32, 54.22], [3.16, 6.77, 52.33], [5.7, 5.26, 52.31], [2.27, 2.3, 52.22], [4.84, 2.79, 52.28], [1.43, 4.76, 52.4], [6.49, 0.86, 52.34], [2.27, 11.24, 52.22], [5.7, 8.28, 52.32], [1.43, 8.78, 52.4], [4.84, 10.75, 52.28], [0.88, 6.77, 50.23], [6.81, 3.32, 50.22], [3.43, 4.32, 50.2], [4.86, 6.77, 50.21], [4.26, 0.86, 50.19], [3.43, 9.22, 50.2], [6.81, 10.22, 50.22], [1.39, 0.86, 50.25], [3.14, 6.76, 48.09], [5.69, 5.3, 48.09], [2.28, 2.34, 48.09], [4.84, 2.83, 48.09], [1.42, 4.8, 48.09], [6.55, 0.85, 48.09], [2.27, 11.21, 48.09], [5.69, 8.25, 48.09], [1.43, 8.74, 48.09], [4.84, 10.71, 48.09], [0.86, 6.76, 45.96], [6.82, 3.32, 45.96], [3.42, 4.31, 45.96], [4.84, 6.77, 45.96], [4.28, 0.85, 45.96], [3.4, 9.23, 45.96], [0.0, 10.22, 45.96], [1.43, 0.86, 45.96], [3.14, 6.76, 43.84], [5.69, 5.3, 43.84], [2.28, 2.34, 43.84], [4.84, 2.83, 43.84], [1.42, 4.8, 43.83], [6.55, 0.85, 43.84], [2.27, 11.21, 43.84], [5.69, 8.25, 43.84], [1.43, 8.74, 43.84], [4.84, 10.71, 43.83], [0.86, 6.76, 41.71], [6.82, 3.32, 41.71], [3.42, 4.31, 41.71], [4.84, 6.77, 41.71], [4.28, 0.85, 41.71], [3.4, 9.23, 41.71], [0.0, 10.22, 41.71], [1.43, 0.86, 41.71], [3.14, 6.76, 39.58], [5.69, 5.3, 39.58], [2.28, 2.34, 39.58], [4.84, 2.83, 39.58], [1.42, 4.8, 39.58], [6.55, 0.85, 39.58], [2.27, 11.21, 39.58], [5.69, 8.25, 39.58], [1.43, 8.74, 39.58], [4.84, 10.71, 39.58], [0.86, 6.76, 37.45], [6.82, 3.32, 37.45], [3.42, 4.31, 37.45], [4.84, 6.77, 37.45], [4.28, 0.85, 37.45], [3.4, 9.23, 37.45], [0.0, 10.22, 37.45], [1.43, 0.86, 37.45], [3.14, 6.76, 35.33], [5.69, 5.3, 35.33], [2.28, 2.34, 35.33], [4.84, 2.83, 35.33], [1.42, 4.8, 35.33], [6.55, 0.85, 35.33], [2.27, 11.21, 35.33], [5.69, 8.25, 35.33], [1.43, 8.74, 35.33], [4.84, 10.71, 35.33], [0.85, 6.78, 33.21], [0.04, 3.29, 33.17], [3.4, 4.3, 33.17], [4.8, 6.77, 33.15], [4.25, 0.87, 33.14], [3.4, 9.23, 33.18], [0.03, 10.25, 33.19], [1.44, 0.86, 33.25], [3.05, 6.8, 31.03], [5.69, 5.3, 31.2], [2.37, 2.53, 30.87], [4.87, 2.87, 31.05], [1.42, 4.87, 31.15], [6.54, 0.86, 31.09], [2.35, 11.07, 30.96], [5.7, 8.24, 31.2], [1.42, 8.71, 31.14], [4.86, 10.65, 31.09], [0.16, 3.61, 28.92], [4.27, 0.78, 29.0], [0.16, 10.02, 28.93], [1.41, 0.87, 29.29]], "relaxed_positions_A": [[1.7, 0.98, 6.85], [6.82, 11.81, 8.26], [6.82, 1.97, 9.67], [1.71, 0.98, 12.58], [0.0, 0.0, 13.98], [0.0, 1.97, 15.39], [1.71, 0.98, 18.3], [0.0, 0.0, 19.71], [0.0, 1.97, 21.11], [1.74, 1.01, 23.94], [0.04, 11.82, 25.29], [6.84, 1.94, 26.74], [5.12, 0.98, 6.85], [3.41, 11.81, 8.26], [3.41, 1.97, 9.67], [5.12, 0.98, 12.58], [3.41, 0.0, 13.98], [3.41, 1.97, 15.39], [5.12, 0.98, 18.3], [3.41, 0.0, 19.71], [3.41, 1.97, 21.11], [5.14, 1.0, 23.95], [3.42, 0.02, 25.3], [3.4, 2.02, 26.75], [3.41, 3.93, 6.85], [1.7, 2.94, 8.26], [1.7, 4.92, 9.67], [3.41, 3.94, 12.58], [1.71, 2.96, 13.98], [1.71, 4.93, 15.39], [3.41, 3.94, 18.3], [1.71, 2.96, 19.71], [1.71, 4.93, 21.11], [3.43, 4.02, 24.01], [1.71, 3.01, 25.33], [1.74, 4.9, 26.9], [1.7, 6.89, 6.85], [6.82, 5.9, 8.26], [6.82, 7.88, 9.67], [1.71, 6.9, 12.58], [0.0, 5.91, 13.98], [0.0, 7.88, 15.39], [1.71, 6.9, 18.3], [0.0, 5.91, 19.71], [0.0, 7.88, 21.11], [1.74, 6.9, 24.09], [0.03, 5.93, 25.49], [0.03, 7.89, 26.96], [6.82, 3.93, 6.85], [5.11, 2.94, 8.26], [5.12, 4.92, 9.67], [0.0, 3.94, 12.58], [5.12, 2.96, 13.98], [5.12, 4.93, 15.39], [0.0, 3.94, 18.3], [5.12, 2.96, 19.71], [5.12, 4.93, 21.11], [6.83, 4.03, 23.99], [5.14, 3.0, 25.36], [5.15, 4.9, 26.93], [5.12, 6.89, 6.85], [3.41, 5.9, 8.26], [3.41, 7.88, 9.67], [5.12, 6.9, 12.58], [3.41, 5.91, 13.98], [3.41, 7.88, 15.39], [5.12, 6.9, 18.3], [3.41, 5.91, 19.71], [3.41, 7.88, 21.11], [5.14, 6.9, 24.09], [3.44, 5.95, 25.5], [3.44, 7.9, 26.94], [3.41, 9.84, 6.85], [1.7, 8.85, 8.26], [1.7, 10.83, 9.67], [3.41, 9.85, 12.58], [1.71, 8.87, 13.98], [1.71, 10.84, 15.39], [3.41, 9.85, 18.3], [1.71, 8.87, 19.71], [1.71, 10.84, 21.11], [3.46, 9.81, 24.04], [1.75, 8.87, 25.47], [1.77, 10.91, 26.79], [6.82, 9.84, 6.85], [5.11, 8.85, 8.26], [5.12, 10.83, 9.67], [0.0, 9.85, 12.58], [5.12, 8.87, 13.98], [5.12, 10.84, 15.39], [0.0, 9.85, 18.3], [5.12, 8.87, 19.71], [5.12, 10.84, 21.11], [6.84, 9.8, 24.05], [5.13, 8.84, 25.47], [5.16, 10.9, 26.87], [0.68, 6.76, 54.27], [3.56, 4.21, 54.25], [4.68, 6.76, 54.61], [3.56, 9.31, 54.24], [3.15, 6.76, 52.36], [5.69, 5.24, 52.34], [2.26, 2.29, 52.24], [4.83, 2.78, 52.3], [1.41, 4.75, 52.42], [6.47, 0.85, 52.36], [2.26, 11.22, 52.24], [5.69, 8.27, 52.34], [1.41, 8.77, 52.42], [4.83, 10.74, 52.3], [0.86, 6.76, 50.25], [6.79, 3.31, 50.24], [3.41, 4.31, 50.22], [4.85, 6.76, 50.23], [4.25, 0.85, 50.21], [3.41, 9.21, 50.22], [6.79, 10.2, 50.24], [1.37, 0.85, 50.27], [3.12, 6.75, 48.11], [5.67, 5.29, 48.11], [2.26, 2.33, 48.11], [4.82, 2.82, 48.11], [1.41, 4.79, 48.11], [6.53, 0.84, 48.11], [2.26, 11.2, 48.11], [5.67, 8.24, 48.11], [1.41, 8.73, 48.11], [4.82, 10.7, 48.11], [0.85, 6.75, 45.98], [6.8, 3.31, 45.98], [3.4, 4.3, 45.98], [4.82, 6.76, 45.98], [4.26, 0.84, 45.98], [3.39, 9.22, 45.98], [-0.01, 10.21, 45.98], [1.41, 0.85, 45.98], [3.12, 6.75, 43.86], [5.67, 5.29, 43.86], [2.26, 2.33, 43.86], [4.82, 2.82, 43.86], [1.41, 4.79, 43.86], [6.53, 0.84, 43.86], [2.26, 11.2, 43.86], [5.67, 8.24, 43.86], [1.41, 8.73, 43.86], [4.82, 10.7, 43.86], [0.85, 6.75, 41.73], [6.8, 3.31, 41.73], [3.4, 4.3, 41.73], [4.82, 6.76, 41.73], [4.26, 0.84, 41.73], [3.39, 9.22, 41.73], [-0.01, 10.21, 41.73], [1.41, 0.85, 41.73], [3.12, 6.75, 39.6], [5.67, 5.29, 39.6], [2.26, 2.33, 39.6], [4.82, 2.82, 39.6], [1.41, 4.79, 39.6], [6.53, 0.84, 39.6], [2.26, 11.2, 39.6], [5.67, 8.24, 39.6], [1.41, 8.73, 39.6], [4.82, 10.7, 39.6], [0.85, 6.75, 37.47], [6.8, 3.31, 37.47], [3.4, 4.3, 37.47], [4.82, 6.76, 37.48], [4.26, 0.84, 37.47], [3.39, 9.22, 37.47], [-0.01, 10.21, 37.47], [1.41, 0.85, 37.48], [3.12, 6.75, 35.35], [5.67, 5.29, 35.35], [2.26, 2.33, 35.35], [4.82, 2.82, 35.35], [1.41, 4.79, 35.35], [6.53, 0.84, 35.35], [2.26, 11.2, 35.35], [5.67, 8.24, 35.35], [1.41, 8.73, 35.35], [4.82, 10.7, 35.35], [0.84, 6.77, 33.23], [0.02, 3.3, 33.21], [3.39, 4.3, 33.2], [4.8, 6.76, 33.2], [4.23, 0.86, 33.18], [3.39, 9.21, 33.21], [0.01, 10.22, 33.22], [1.42, 0.84, 33.24], [3.07, 6.78, 31.09], [5.67, 5.29, 31.23], [2.35, 2.51, 30.94], [4.86, 2.86, 31.05], [1.41, 4.86, 31.17], [6.5, 0.84, 31.16], [2.3, 11.1, 31.05], [5.67, 8.23, 31.22], [1.39, 8.7, 31.16], [4.83, 10.65, 31.09], [0.16, 3.63, 28.91], [4.22, 0.75, 29.01], [0.17, 10.01, 28.92], [1.34, 0.89, 29.35]], "largest_force_eV_per_A": 0.024}, "notes_on_the_results": {"warnings": ["CaAgP's bare levels, and so the dipole, are those of its partly filled plane, and may be far from a real surface's. So may the line-up, where the crystals hardly bond.", "In r²SCAN's narrower gaps the two crystals' bands overlap, so charge that passes between them may make the offsets too small."]}, "run_times": ["structure search with the learned potential PET-MAD and D3 (204 atoms): 282 s on 16 vCPUs (AMD EPYC).", "r²SCAN+rVV10 potentials and edges of a bulk crystal in our DFT code, 2 runs (3 to 9 atoms): 7 to 9 s each on 16 vCPUs (AMD EPYC, Intel Xeon).", "HSE06 band edges of a bulk crystal in our DFT code, 2 runs (3 to 9 atoms): 9 to 12 s each on 16 vCPUs (AMD EPYC, Intel Xeon).", "r²SCAN+rVV10 relaxation of a slab in our DFT code, 3 runs (96 to 204 atoms): 20 to 1,763 s each on 16 vCPUs (AMD EPYC, Intel Xeon).", "r²SCAN+rVV10 single point of a slab in our DFT code, 3 runs (96 to 204 atoms): 19 to 898 s each on 16 vCPUs (AMD EPYC, Intel Xeon)."]}